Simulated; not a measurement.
{"property": "how strain changes a point defect's energies", "host": "wurtzite ZnO", "formula": "ZnO", "defect": "Ag on a site of Zn paired with Ga on a site of Zn", "symbol": "Ag_Zn–Ga_Zn", "method": "Plane-wave PAW DFT, in a supercell of 300 sites with one k-point at Γ, Gaussian smearing of 0.01 eV and no symmetry, at 0 K and without vibrations, dispersion or spin–orbit coupling. Each charge starts from its own lowest site, structure and spin, which a search of many sites, rebonded shapes and random moves had found in r²SCAN and HSE06, without strain and with an older build. HSE06 relaxed the atoms to 0.005 eV/Å without strain, and to 0.01 at each strain of the series. DD-r²SCAN and r²SCAN each moved the atoms again, without strain. Each method has its own lattice and elastic constants, and its cutoff's middle is 510 eV in HSE06, 570 eV in DD-r²SCAN and 570 eV in r²SCAN. DD-r²SCAN is a dielectric-dependent global hybrid on r²SCAN, whose 23.1% of exact exchange is the inverse of r²SCAN's optical permittivity. Each relaxed cell was searched for lower electronic states, with an open shell's net spin held. A strained one starts from the unstrained structure and magnetic order, so another form may come lower under strain. Dipoles come from the stress less the perfect supercell's, averaged over the defect's own symmetry. Charged formation energies have Kumagai and Oba's correction, with r²SCAN's static permittivity and its slope in the strain. Their dipoles take the band edge's own slope, in place of the program's estimated offset.", "known_error": "Against measurements, and as a share of their mean size, HSE06 missed the volumes of 12 dopants in Si, Ge, GaAs and diamond by 20% on average, the pressure shifts of 16 levels in Si, Ge, GaAs and InP by 19%, and the traceless dipoles of 6 defects in Si and diamond by 26%, with every clear sign right. Most of those levels' shifts are largely the band's own. No other host was checked, and so no oxide or nitride.", "definitions": "Strain and stress are positive in tension. The conventional cell's a lies along x and its b in the plane of x and y, and tensors are listed as xx, yy, zz, yz, xz and xy. The elastic dipole is minus the formation energy's slope in the strain, with the atoms' chemical potentials fixed. The relaxation volume is that energy's slope in the pressure, where 1 Å³ is 6.24 meV/GPa. It's the crystal's change of volume at a fixed number of sites. An atom's listed neighbours are only its nearest, and may leave out bonds that are over about a tenth longer. A charged defect's values depend on where its electrons go, and have the Fermi level tied to the valence band's top unless they name the conduction band. Where a strain splits either edge, dipoles and slopes take its mean, while the series takes the highest valence state and the lowest conduction one. Under biaxial strain the crystal is a film on the named plane with a free face, and under uniaxial stress a bar along the named direction with free sides, both by linear elasticity. Slopes are for the printed orientation under each equivalent plane or direction. The series takes at each sign the one that lowers the energy most, as if the defect could turn. Each charge is oriented and turned by itself, so the difference of two charges' printed slopes needn't be a level's. The values hold only for the printed form and its copies under the host's symmetry. Any form on an unlike site or along an unlike bond (basal instead of along c, or the reverse) wasn't strained, though it can lie close in energy and have slopes of the other sign.", "notes": ["At a biaxial strain of -2% in HSE06, the charge +1 may have changed its form, as an atom moved 0.40 Å and its energy is 93 meV lower than the stresses account for."], "host_crystal": {"space_group": "P6_3mc", "a_b_c_Å": {"HSE06": [3.249, 3.249, 5.221], "DD-r²SCAN": [3.226, 3.226, 5.176], "r²SCAN": [3.236, 3.236, 5.211]}, "volume_per_atom_Å3": {"HSE06": 11.94, "DD-r²SCAN": 11.66, "r²SCAN": 11.81}, "bulk_modulus_GPa": {"HSE06": 145, "DD-r²SCAN": 158, "r²SCAN": 150}, "elastic_constants_in_HSE06_GPa": {"C11": 213, "C12": 121, "C13": 105, "C33": 219, "C44": 43, "C66": 46}, "band_gap_eV": {"HSE06": 2.52, "DD-r²SCAN": 3.41, "r²SCAN": 1.26}, "gap_under_pressure_meV_per_GPa": {"HSE06": 16.1, "DD-r²SCAN": 15.4, "r²SCAN": 10.3}, "dipole_to_add_per_unit_charge_for_the_conduction_band_in_HSE06_eV": [1.6, 1.6, 3.6, 0.0, 0.0, 0.0]}, "states": [{"charge": 1, "net_spin_μB": 1, "structure_in_HSE06": {"point_group_within_0.04_Å": "1", "in_words": "One Ag has 3 O at 2.08 to 2.16 Å and 1 O at 2.44 Å, and lies 0.33 Å from a site of Zn, which in the perfect crystal has 4 neighbours at a mean 1.98 Å. One Ga has 4 O at 1.83 to 1.88 Å, and lies on a site of Zn, which in the perfect crystal has 4 neighbours at a mean 1.98 Å. The largest moments, in μB, are 0.44 on Ag, 0.21 on O, 0.13 on O and 0.13 on O.", "nearest_atoms_Å": ["Ga 1.77 -0.08 0.05", "Ag -1.77 0.08 -0.05", "O 0.34 -1.03 -0.58", "O 3.32 -0.95 -0.52", "O 1.75 -0.06 1.93", "O 1.78 1.71 -0.52", "O -3.33 -1.20 -0.59", "O -1.43 2.07 -0.58", "O -1.54 -0.04 2.09"]}, "Bader_charges_and_volumes_in_HSE06": "Ag +0.91 e and 16.9 Å³; Ga +1.93 e and 8.6 Å³; the perfect host's O -1.31 e and 13.4 Å³; the perfect host's Zn +1.31 e and 10.4 Å³", "elastic_dipole_eV": {"HSE06": [7.8, 8.9, 3.1, 0.2, -0.5, 1.7], "DD-r²SCAN": [8.2, 9.4, 3.2, 0.2, -0.4, 1.8], "r²SCAN": [8.0, 9.2, 4.5, 0.3, -0.4, 1.6]}, "relaxation_volume_Å3": {"HSE06": 7.2, "DD-r²SCAN": 6.9, "r²SCAN": 7.7}, "relaxation_volume_with_the_Fermi_level_at_the_conduction_band_Å3": {"HSE06": 9.8, "DD-r²SCAN": 9.4, "r²SCAN": 9.3}, "slopes_of_the_formation_energy": {"meV_per_%_of_biaxial_strain": {"(0 0 1)": {"HSE06": -138, "DD-r²SCAN": -142, "r²SCAN": -127}}, "meV_per_%_of_strain_under_uniaxial_stress": {"[1 0 0]": {"HSE06": -31, "DD-r²SCAN": -30, "r²SCAN": -25}, "[1 1 0]": {"HSE06": -64, "DD-r²SCAN": -66, "r²SCAN": -58}, "[0 1 0]": {"HSE06": -22, "DD-r²SCAN": -21, "r²SCAN": -17}}}}, {"charge": 0, "net_spin_μB": 0, "structure_in_HSE06": {"point_group_within_0.1_Å": "1", "in_words": "One Ag has 4 O at 2.25 to 2.38 Å, and lies on a site of Zn, which in the perfect crystal has 4 neighbours at a mean 1.98 Å. One Ga has 4 O at 1.82 to 1.88 Å, and lies on a site of Zn, which in the perfect crystal has 4 neighbours at a mean 1.98 Å. The host's other largest moves are O by 0.36 Å, O by 0.32 Å and O by 0.32 Å.", "nearest_atoms_Å": ["Ga 1.69 0.00 -0.04", "Ag -1.69 0.00 0.04", "O 0.33 -1.01 -0.71", "O 3.25 -0.87 -0.61", "O 1.67 0.01 1.84", "O 1.67 1.78 -0.62", "O -3.48 -1.08 -0.78", "O -1.59 0.01 2.31", "O -1.59 2.14 -0.76"]}, "Bader_charges_and_volumes_in_HSE06": "Ag +0.57 e and 18.9 Å³; Ga +1.93 e and 8.6 Å³", "elastic_dipole_eV": {"HSE06": [7.1, 6.2, 6.3, 0.0, 0.1, 0.1], "DD-r²SCAN": [7.5, 6.5, 6.5, 0.0, 0.1, 0.0], "r²SCAN": [7.1, 6.2, 6.4, 0.0, 0.1, 0.1]}, "relaxation_volume_Å3": {"HSE06": 7.2, "DD-r²SCAN": 6.9, "r²SCAN": 7.0}, "slopes_of_the_formation_energy": {"meV_per_%_of_biaxial_strain": {"(0 0 1)": {"HSE06": -74, "DD-r²SCAN": -73, "r²SCAN": -68}}, "meV_per_%_of_strain_under_uniaxial_stress": {"[1 0 0]": {"HSE06": -27, "DD-r²SCAN": -27, "r²SCAN": -24}, "[1 1 0]": {"HSE06": -18, "DD-r²SCAN": -17, "r²SCAN": -16}, "[0 1 0]": {"HSE06": -17, "DD-r²SCAN": -16, "r²SCAN": -14}}}}], "levels": [{"transition": "(+1/0)", "above_the_valence_band_eV": {"HSE06": 0.79, "DD-r²SCAN": 1.16, "r²SCAN": 0.15}, "growth_of_its_distance_from_the_valence_band_meV_per_GPa": {"HSE06": 0, "DD-r²SCAN": 0, "r²SCAN": -4}, "growth_of_its_distance_from_the_conduction_band_meV_per_GPa": {"HSE06": 16, "DD-r²SCAN": 15, "r²SCAN": 15}}], "agreement_of_the_methods": "Each of the defect's volumes and slopes has 3 methods. Of the 13 that aren't close to zero, they differ on the sign of 1 (the shift of (+1/0) from the valence band), and their range is a median 11% of the largest size.", "series_in_HSE06": {"hydrostatic_pressure": {"volume_change_%": [-1.5, 0.0, 1.5], "pressure_GPa": [2.25, 0.0, -2.1], "band_gap_eV": [2.559, 2.524, 2.489], "charge_+1": {"change_in_formation_energy_meV": [98, 0, -96], "the_same_at_the_conduction_band_meV": [133, 0, -131], "mean_distance_from_Ag_to_its_3_nearest_O_Å": [2.101, 2.11, 2.119], "mean_distance_from_Ga_to_its_4_nearest_O_Å": [1.857, 1.864, 1.87]}, "charge_0": {"change_in_formation_energy_meV": [99, 0, -97], "mean_distance_from_Ag_to_its_4_nearest_O_Å": [2.284, 2.296, 2.308], "mean_distance_from_Ga_to_its_4_nearest_O_Å": [1.856, 1.862, 1.869]}, "(+1/0)_above_the_valence_band_eV": [0.792, 0.791, 0.79]}, "biaxial_strain_on_(0 0 1)": {"strain_%": [-2.0, -1.0, 0.0, 1.0, 2.0], "stress_GPa": [-4.88, -2.39, 0.0, 2.27, 4.43], "volume_change_per_unit_strain": 1.04, "band_gap_eV": [2.508, 2.519, 2.524, 2.523, 2.516], "rise_of_the_valence_top_beyond_its_mean_slope_meV": [2, 1, 0, 1, 3], "charge_+1": {"change_in_formation_energy_meV": [132, 137, 0, -140, -283], "the_same_at_the_conduction_band_meV": [116, 132, 0, -141, -291], "mean_distance_from_Ag_to_its_3_nearest_O_Å": [2.1, 2.106, 2.11, 2.115, 2.121], "mean_distance_from_Ga_to_its_4_nearest_O_Å": [1.855, 1.859, 1.864, 1.868, 1.873]}, "charge_0": {"change_in_formation_energy_meV": [129, 70, 0, -77, -160], "mean_distance_from_Ag_to_its_4_nearest_O_Å": [2.277, 2.286, 2.296, 2.307, 2.319], "mean_distance_from_Ga_to_its_4_nearest_O_Å": [1.854, 1.858, 1.862, 1.866, 1.871]}, "(+1/0)_above_the_valence_band_eV": [0.789, 0.724, 0.791, 0.854, 0.914]}, "uniaxial_stress_along_[1 0 0]_unless_another_is_named": {"strain_%": [-1.0, 0.0, 1.0], "stress_GPa": [-1.33, 0.0, 1.3], "volume_change_per_unit_strain": 0.29, "band_gap_eV": [2.506, 2.524, 2.507], "rise_of_the_valence_top_beyond_its_mean_slope_meV": [17, 0, 16], "charge_+1": {"direction": ["[0 1 0]", null, "[1 1 0]"], "change_in_formation_energy_meV": [39, 0, -48], "the_same_at_the_conduction_band_meV": [21, 0, -65], "mean_distance_from_Ag_to_its_3_nearest_O_Å": [2.108, 2.11, 2.11], "mean_distance_from_Ga_to_its_4_nearest_O_Å": [1.862, 1.864, 1.865]}, "charge_0": {"direction": ["[0 1 0]", null, "[1 0 0]"], "change_in_formation_energy_meV": [16, 0, -29], "mean_distance_from_Ag_to_its_4_nearest_O_Å": [2.295, 2.296, 2.3], "mean_distance_from_Ga_to_its_4_nearest_O_Å": [1.861, 1.862, 1.863]}, "(+1/0)_above_the_valence_band_eV": [0.768, 0.791, 0.81]}}, "run_times": ["HSE06 relaxation and search for lower states of the perfect supercell, in the DFT code (300 atoms): 42 s on one H200.", "HSE06 relaxation and search for lower states, in the DFT code, 3 runs (300 atoms): 57 to 84 s each on one H100.", "HSE06 relaxations and searches for lower states under strain of the perfect supercell, in the DFT code, 5 runs (300 atoms): 83 to 149 s each on one H200.", "HSE06 relaxations and searches for lower states under strain, in the DFT code, 2 runs (300 atoms): 360 to 453 s each on one H100.", "DD-r²SCAN relaxation and search for lower states of the perfect supercell, in the DFT code (300 atoms): 66 s on one H200.", "DD-r²SCAN relaxation and search for lower states, in the DFT code, 2 runs (300 atoms): 76 to 89 s each on one H100.", "r²SCAN relaxation and search for lower states of the perfect supercell, in the DFT code (300 atoms): 86 s on 32 vCPUs (AMD EPYC).", "r²SCAN relaxation and search for lower states, in the DFT code, 2 runs (300 atoms): 259 to 361 s each on 32 vCPUs (AMD EPYC 9755, Intel Xeon 6975P-C)."]}